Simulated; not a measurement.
{"formula": "Ca2IrCu", "space_group": "P4/mmm", "property": "orbital make-up of the electronic states", "method": {"name": "r²SCAN, with Löwdin's projections of the states", "program": "our DFT code", "known_error": "In our tests on 61 crystals, our DFT code and VASP agreed within 0.05 eV on a centre and 1 point on a share nine times in ten, but another choice of orbitals often changes a share by 10 to 60% of itself, and typically moves a centre by 0.1 eV, or by 0.3 for an early metal's d and 0.7 for a metal's p."}, "notes": ["Our DFT code projects the states on free atoms' orbitals, made orthogonal by Löwdin's method, and our own script averages over energy, so counts and shares are approximate.", "A shell's centre is the mean energy of the middle 80% of its filled states, over all its element's atoms, and its marks are the means around their 10% and 90% points. Its count includes its share of the bonds, so a formally empty shell has one too.", "Energies are from the Fermi level, and states are counted down to −12 eV. A shell may have gaps between its marks, so its centre is a mean and needn't be a level. Weight in a distant band can pull a mark far out, and the centre too.", "Densities of states are of both spins, and are converged to about 5%, except beside narrow peaks and in dips. Those at the Fermi level are averaged over about 0.1 eV, so beside a steep edge they take in its tail.", "The empty d shell of Ca is projected on for the shares, and not for the counts.", "The d shell of Ca is wide enough to take in part of the neighbours' states, so its weight at the Fermi level can be too high.", "These states are calculated without spin–orbit coupling, which would split Ir 5d."], "caution": "Some of these results are doubtful; see the notes after them.", "values": {"filled_shells": {"Ir 5d": {"electrons_per_atom": 8.7, "centre_eV": -1.86, "lower_mark_eV": -2.9, "upper_mark_eV": -1.1}, "Cu 3d": {"electrons_per_atom": 9.9, "centre_eV": -2.73, "lower_mark_eV": -3.0, "upper_mark_eV": -2.3}}, "states_at_the_fermi_level_per_eV_per_atom": 0.27, "mean_states_per_eV_per_atom_in_ranges_from_the_fermi_level": {"−1.5 to 0 eV": 0.72, "−0.3 to 0 eV": 0.24, "0 to 0.3 eV": 0.33, "0 to 1.5 eV": 0.51}, "shares_at_the_fermi_level_percent": {"Ca 3d": 35, "Ir 5d": 21, "Cu 3d": 2, "the rest": 41}, "states_at_the_fermi_level_per_eV_per_atom_of_its_element": {"Ca 3d": 0.19, "Ir 5d": 0.23, "Cu 3d": 0.024}}, "structure": {"cell": {"a": 3.386, "c": 7.224}, "sites": [["Ca", "2g", 0, 0, 0.2332], ["Ir", "1c", 0.5, 0.5, 0], ["Cu", "1d", 0.5, 0.5, 0.5]], "relaxed_in": "r²SCAN", "starting_structure": "a guess, made by putting other elements into a known structure and scaling its cell"}, "ground_state": {"method": "r²SCAN", "program": "our DFT code", "energy_above_hull_meV_per_atom": 194, "magnetic_order": "none"}, "notes_on_the_results": {"notes": ["Within 1.5 eV of the Fermi level the density of states, per eV and atom and averaged over about 0.1 eV, is highest (1.82) at −1.35 eV. Within 1.5 eV of the Fermi level it is lowest (0.23) at −0.20 eV.", "The rest of the states lies in shells that aren't named, such as most elements' outer s, or in no orbital, as between the atoms. At the Fermi level it is so large that the named shells are a poor description. Most metals' empty p shells aren't projected on, so their neighbours' counts and shares take in part of that weight."]}, "run_times": {"this_property": ["Our DFT code, r²SCAN single point with density of states, 2 runs (4 atoms, 605 k-points, 3,249-point k-mesh for the density of states): 20 to 21 s each on 4 vCPUs (AMD EPYC).", "Of these, the runs added for the analysis of the shells (methods run: r²SCAN) used 80 vCPU-seconds.", "Of these, the runs added for the analysis of the Fermi level (methods run: r²SCAN) used 84 vCPU-seconds.", "A calculation may also rest on runs that weren't added for it."]}}